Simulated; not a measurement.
{"material": "P6₄22 TaSi₂(10-10) on C2/m HgCdO₂(100)", "family": "metals on semiconductors and insulators", "design": {"substrate": "HgCdO2", "film": "TaSi2", "fit": 1}, "method": "One abrupt interface between two stoichiometric slabs in vacuum, at 0 K, with the film strained to the substrate. Indices are on the axes of each space group's standard setting. Each crystal was relaxed beforehand in r²SCAN+rVV10 in VASP. The learned potential PET-MAD ranked its faces and endings, and with D3 chose the arrangement, and but for magnetic metals and some other magnets set the film's thinning and inner displacements and each slab's far face, which DFT holds as they are. r²SCAN+rVV10 in our DFT code (PAW, 480 eV, dipole correction) relaxed up to 6 Å on each side of the interface, and the same atoms of each slab alone, for up to three pairs of endings. The values are those of the pair with the highest work of separation less the cost of its two cuts, which is the potential's less what the bare slabs gain in DFT. Band edges are those of the unstrained bulk crystals in HSE06, plus any spin–orbit shift from r²SCAN in VASP, lined up by the atoms' potentials in each slab's middle, and followed to the interface along any field there.", "check_against_measurements": {"summary": "The barriers were compared with published measurements on 249 pairs, whatever face was measured and with a pair's two barriers related by its measured gap, and were 0.45 eV off for electrons and 0.53 for holes (root mean square), with the largest misses on wide gaps. Their differences between two substrates under one metal beat predicting none, though for electrons only narrowly without the gaps of over 5 eV, but those between two metals on one substrate didn't: they were 0.44 eV off against 0.38, though 70% of those measured at 0.2 eV or more had the right sign. The works were compared with those of 62 pairs, mostly from liquid drops on ceramics or glass and then raised by 28% (the median by which the solid metals' calculated surface energies exceed their liquids' measured surface tensions), and were 0.76 J/m² too high on average, most of all on nitrides, SiC and diamond, and their differences were worse than predicting none (1.04 against 0.54 J/m²). The dipole is unchecked. Where two metals' barriers were calculated to differ by 0.65 eV or more, the measured difference was typically a third of that, so a ranking of metals is the calculation's, and may not hold in real contacts. The 25 electron barriers that were calculated at 0.6 eV or less, with 1.5 eV or more for holes, were 0.5 eV too low on average. About a fifth of the library was added after this comparison: most of its magnets, ordered alloys and semimetals, every crystal of over 24 atoms, and those with Pr, Nd or a noble gas. Eleven electron barriers with those metals, seven of them Cr's, were then 0.77 eV off, or 0.43 without Cr on BN, which was 2.2 eV too low. Three more were stopped unfinished.", "properties": {"electron barrier": {"bar": "missed, with an error in a change of substrate of 0.63 eV, against a bar of 0.40 and 1.31 for predicting no change", "least_change_taken_as_resolved": "0.65 eV"}, "hole barrier": {"bar": "missed, with an error in a change of substrate of 0.80 eV, against a bar of 0.40 and 1.71 for predicting no change", "least_change_taken_as_resolved": "0.8 eV"}}, "failed": {"a barrier's change between two metals on one substrate": "an error of 0.44 eV, against a bar of 0.40 and 0.38 for predicting no change", "work of separation": "an error in a change of 1.04 J/m², against a bar of 0.45 and 0.54 for predicting no change"}}, "known_limit": "Against measurements of liquid metals on crystals with a gap, this method's works of separation did worse than predicting no change. They are those of ideal, clean faces, and can be many times the measured ones, above all on diamond, SiC and nitrides. Our DFT code often warns that a k-mesh, which is shifted off Γ, lacks the crystal's symmetry. For 107 bulk crystals with that warning, the HSE06 gaps were within 0.1 eV of VASP's. Its effect on the slabs is untested.", "warnings": ["Nothing tests how far the two crystals would react in time, or whether this interface could be grown. Other faces, endings or oxygen contents can give very different values."], "caution": "Some of these results are doubtful; see the notes after them.", "substrate": {"formula": "HgCdO2", "space_group": "C2/m", "lattice_lengths_A": [6.019, 3.463, 6.466], "face": "(100)", "cells_in_the_ending": 1, "outer_planes_before_relaxing": "O, HgCd at 0.7 Å, O at 1.4 Å, O at 2.9 Å", "on_the_relaxed_bare_face": "each element's outermost atom lies at a depth of 0.0 Å for O, 0.5 Å for Hg and 0.6 Å for Cd", "hse06_gap_eV": 1.85, "r2scan_rvv10_gap_without_spin_orbit_coupling_eV": 0.79, "spin_orbit_coupling_included": true, "bare_ionisation_energy_eV": 6.46, "bare_electron_affinity_eV": 4.61}, "film": {"formula": "TaSi2", "space_group": "P6_422", "lattice_lengths_A": [4.767, 4.767, 6.553], "face": "(10-10)", "cells_in_the_ending": 1, "outer_planes_before_relaxing": "Ta, Si₂ at 0.7 Å, Si at 1.3 Å, Ta₂ at 2.1 Å", "on_the_relaxed_bare_face": "each element's outermost atom lies at a depth of 0.0 Å for Ta and 0.3 Å for Si", "note": "The lattice lengths are the unstrained crystal's, and the bare levels the strained film's.", "bare_work_function_eV": 3.81}, "fit": "3 cells of TaSi₂(10-10) on 4 of HgCdO₂(100), with [0001] along [001], in 89.6 Å² and 209 atoms; the film is strained by −1.3% and −3.1% in the plane and +1.0% along its normal", "values": {"electron_barrier_eV": -0.12, "hole_barrier_eV": 1.97, "work_of_separation_J_per_m2": 3.25, "shortest_distance_across_A": 1.64, "interface_dipole_eV": -0.68}, "standard_errors": {"electron_barrier_eV": 0.2, "hole_barrier_eV": 0.2, "interface_dipole_eV": 0.2}, "definitions": {"electron_barrier_eV": "The substrate's conduction edge less the Fermi level.", "hole_barrier_eV": "The Fermi level less the substrate's valence edge.", "work_of_separation_J_per_m2": "The energy to part the interface into two relaxed slabs, with the film still strained.", "shortest_distance_across_A": "The shortest distance between an atom of the substrate and one of the film.", "interface_dipole_eV": "How far joining raises the film's levels against the substrate's, from where a common vacuum level puts them.", "standard_errors": "Rough allowances for tied endings, a field in a slab, charge in r²SCAN's bands or a semimetal's gap on the k-mesh. They aren't statistical, and leave out the method's own error."}, "search": ["the learned potential PET-MAD, with D3's dispersion, relaxed 32 placings of 2 pairs of endings, and has a work of separation of 3.28 J/m² for this one", "HgCdO₂ ends, before relaxing and in one cell of its face, in O, HgCd at 0.7 Å, O at 1.4 Å, O at 2.9 Å", "TaSi₂ ends, before relaxing and in one cell of its face, in Ta, Si₂ at 0.7 Å, Si at 1.3 Å, Ta₂ at 2.1 Å", "TaSi₂ is chiral, and the search may have laid it in either hand"], "other_endings": ["in the same DFT with TaSi₂ ending in Si₂, Si at 0.7 Å, Ta₂ at 1.4 Å, Si at 2.2 Å, which ranks 0.86 J/m² behind: electron barrier 0.01 eV, hole barrier 1.84 eV, dipole −0.03 eV and work of separation 2.39 J/m², with a bare work function of 4.59 eV for TaSi₂ and Si–O nearest across (its joined cell's furthest atom, of O, moved 2.35 Å; less sure, for charge in r²SCAN's own bands, a rearranged joined cell and the start of a reaction or of mixing)"], "bonding": "shortest distance across 1.64 Å (Si–O, the film's atom first); contacts within 1.17 times their covalent radii and 0.7 Å of both atoms' shortest: Si–O 5.6 per nm² at 1.64–1.78 Å, Ta–O 5.6 per nm² at 1.86–2.38 Å, Si–Cd 1.1 per nm² at 2.79 Å", "structure": {"cell_A": [[0.0, 6.466, 0.0], [-13.853, 0.0, 0.0], [0.0, 0.0, 48.0]], "symbols": "O Hg Cd O O Hg Cd O O Hg Cd O O Hg Cd O O Hg Cd O O Hg Cd O O Hg Cd O O Hg Cd O O Hg Cd O O Hg Cd O O Hg Cd O O Hg Cd O O Hg Cd O O Hg Cd O O Hg Cd O O Hg Cd O O Hg Cd O O Hg Cd O O Hg Cd O O Hg Cd O O Hg Cd O O Hg Cd O O Hg Cd O O Hg Cd O O Hg Cd O O Hg Cd O O Hg Cd O O Hg Cd O O Hg Cd O O Hg Cd O O Hg Cd O O Hg Cd O Si Si Si Ta Ta Si Si Si Ta Si Si Si Ta Ta Si Si Si Ta Si Si Si Ta Ta Si Si Si Ta Si Si Si Ta Ta Si Si Si Ta Si Si Si Ta Ta Si Si Si Ta Si Si Si Ta Ta Si Si Si Ta Si Si Si Ta Ta Si Si Si Ta Si Si Si Ta Ta Si Si Si Ta Si Si Si Ta Ta Si Si Si Ta", "substrate_atoms": 128, "positions_from_the_learned_potential_A": [[-8.66, 3.6, 6.67], [-8.66, 5.49, 7.2], [-10.39, 2.37, 7.31], [-8.66, 0.92, 7.75], [-10.39, 2.71, 9.55], [-10.39, 4.57, 10.16], [-8.66, 1.33, 10.08], [-10.39, 6.44, 10.76], [-8.66, 1.89, 12.33], [-8.66, 3.76, 13.01], [-10.39, 0.53, 13.01], [-8.66, 5.63, 13.7], [-10.39, 1.14, 15.24], [-10.39, 3.01, 15.92], [-8.66, 6.24, 15.92], [-10.39, 4.88, 16.61], [-8.66, 0.39, 18.15], [-8.66, 2.26, 18.84], [-10.39, 5.49, 18.84], [-8.66, 4.12, 19.52], [-10.39, 6.1, 21.07], [-10.39, 1.5, 21.75], [-8.66, 4.74, 21.75], [-10.39, 3.37, 22.44], [-8.63, 5.16, 24.1], [-8.78, 0.55, 24.73], [-10.41, 3.93, 24.57], [-8.88, 2.42, 25.37], [-9.67, 4.52, 28.14], [-11.45, 6.46, 27.71], [-8.47, 2.41, 27.54], [-10.37, 1.97, 28.74], [-5.19, 3.6, 6.67], [-5.19, 5.49, 7.2], [-6.93, 2.37, 7.31], [-5.2, 0.92, 7.75], [-6.93, 2.71, 9.55], [-6.93, 4.57, 10.16], [-5.2, 1.33, 10.08], [-6.93, 6.44, 10.76], [-5.19, 1.89, 12.33], [-5.19, 3.76, 13.01], [-6.93, 0.53, 13.01], [-5.19, 5.63, 13.7], [-6.93, 1.14, 15.24], [-6.93, 3.01, 15.92], [-5.19, 6.24, 15.92], [-6.93, 4.88, 16.61], [-5.19, 0.39, 18.15], [-5.19, 2.26, 18.84], [-6.93, 5.49, 18.84], [-5.19, 4.12, 19.52], [-6.93, 6.1, 21.07], [-6.93, 1.5, 21.75], [-5.19, 4.74, 21.75], [-6.93, 3.37, 22.44], [-5.24, 5.17, 24.08], [-5.11, 0.57, 24.67], [-6.93, 3.76, 24.76], [-5.01, 2.44, 25.35], [-6.86, 3.75, 27.04], [-6.01, 5.57, 28.12], [-5.27, 2.33, 27.56], [-7.8, 0.54, 28.58], [-1.73, 3.6, 6.67], [-1.73, 5.49, 7.2], [-3.46, 2.37, 7.31], [-1.73, 0.92, 7.75], [-3.46, 2.71, 9.55], [-3.46, 4.57, 10.16], [-1.73, 1.33, 10.08], [-3.46, 6.44, 10.76], [-1.73, 1.89, 12.33], [-1.73, 3.76, 13.01], [-3.46, 0.53, 13.01], [-1.73, 5.63, 13.7], [-3.46, 1.14, 15.24], [-3.46, 3.01, 15.92], [-1.73, 6.24, 15.92], [-3.46, 4.88, 16.61], [-1.73, 0.39, 18.15], [-1.73, 2.26, 18.84], [-3.46, 5.49, 18.84], [-1.73, 4.12, 19.52], [-3.46, 6.1, 21.07], [-3.46, 1.5, 21.75], [-1.73, 4.74, 21.75], [-3.46, 3.37, 22.44], [-1.77, 5.4, 23.99], [-1.73, 0.86, 24.49], [-3.48, 3.93, 24.57], [-1.67, 2.78, 25.16], [-3.28, 3.68, 28.09], [-3.36, 0.02, 27.31], [-1.47, 2.71, 27.29], [-2.58, 1.42, 29.72], [-12.12, 3.6, 6.67], [-12.12, 5.49, 7.2], [-0.0, 2.37, 7.31], [-12.12, 0.92, 7.75], [-13.85, 2.71, 9.55], [-13.85, 4.57, 10.16], [-12.12, 1.33, 10.08], [-0.0, 6.44, 10.76], [-12.12, 1.89, 12.33], [-12.12, 3.76, 13.01], [0.0, 0.53, 13.01], [-12.12, 5.63, 13.7], [0.0, 1.14, 15.24], [0.0, 3.01, 15.92], [-12.12, 6.24, 15.92], [0.0, 4.88, 16.61], [-12.12, 0.39, 18.15], [-12.12, 2.26, 18.84], [0.0, 5.49, 18.84], [-12.12, 4.12, 19.52], [0.0, 6.1, 21.07], [0.0, 1.5, 21.75], [-12.12, 4.74, 21.75], [0.0, 3.37, 22.44], [-12.08, 5.48, 24.08], [-12.12, 0.87, 24.87], [-13.81, 4.11, 24.53], [-12.16, 2.83, 25.51], [-13.71, 4.34, 27.93], [-0.44, 0.01, 27.07], [-11.62, 3.42, 27.54], [-0.18, 2.19, 29.02], [-2.99, 6.16, 41.32], [-1.05, 2.29, 41.33], [-4.33, 4.22, 40.83], [-0.79, 6.41, 40.08], [-3.24, 2.04, 40.08], [-2.01, 4.23, 39.48], [-0.95, 2.07, 38.66], [-3.08, 6.38, 38.65], [-13.56, 4.23, 38.02], [-0.9, 6.37, 37.37], [-3.13, 2.09, 37.37], [-2.02, 4.23, 36.74], [-3.17, 6.4, 35.96], [-0.86, 2.06, 35.97], [-13.56, 4.22, 35.24], [-3.23, 2.08, 34.56], [-0.81, 6.37, 34.59], [-2.02, 4.21, 33.9], [-3.23, 6.38, 33.25], [-0.83, 2.04, 33.25], [-4.35, 4.28, 32.56], [-0.84, 6.3, 31.95], [-3.21, 2.09, 31.87], [-1.95, 4.16, 31.13], [-0.95, 1.76, 30.4], [-3.1, 6.38, 30.47], [-13.61, 4.12, 29.85], [-7.6, 6.16, 41.32], [-5.66, 2.29, 41.33], [-8.95, 4.22, 40.83], [-5.41, 6.41, 40.08], [-7.86, 2.04, 40.08], [-6.63, 4.23, 39.48], [-5.56, 2.07, 38.66], [-7.7, 6.38, 38.65], [-4.33, 4.23, 38.02], [-5.51, 6.37, 37.37], [-7.75, 2.09, 37.37], [-6.63, 4.23, 36.74], [-7.79, 6.4, 35.96], [-5.48, 2.06, 35.97], [-4.34, 4.24, 35.21], [-7.83, 2.08, 34.54], [-5.43, 6.41, 34.51], [-6.64, 4.26, 33.89], [-7.82, 6.42, 33.19], [-5.44, 2.11, 33.23], [-8.95, 4.27, 32.63], [-5.48, 6.46, 31.79], [-7.79, 2.16, 31.83], [-6.61, 4.31, 30.86], [-5.49, 2.16, 30.37], [-7.92, 0.23, 30.2], [-4.1, 4.19, 29.67], [-12.22, 6.16, 41.32], [-10.28, 2.29, 41.33], [-13.56, 4.22, 40.83], [-10.02, 6.41, 40.08], [-12.48, 2.04, 40.08], [-11.25, 4.23, 39.48], [-10.18, 2.07, 38.66], [-12.32, 6.38, 38.65], [-8.94, 4.23, 38.02], [-10.13, 6.37, 37.37], [-12.37, 2.09, 37.37], [-11.25, 4.23, 36.74], [-12.4, 6.4, 35.96], [-10.1, 2.06, 35.97], [-8.94, 4.24, 35.23], [-12.45, 2.05, 34.55], [-10.03, 6.39, 34.54], [-11.24, 4.21, 33.94], [-12.44, 6.33, 33.27], [-10.04, 2.09, 33.24], [-13.53, 4.15, 32.65], [-10.1, 6.41, 31.84], [-12.39, 2.0, 31.89], [-11.32, 4.21, 31.09], [-10.13, 2.1, 30.38], [-12.49, 6.33, 30.47], [-9.06, 4.42, 29.89]], "relaxed_positions_A": [[-8.66, 3.6, 6.67], [-8.66, 5.49, 7.2], [-10.39, 2.37, 7.31], [-8.66, 0.92, 7.75], [-10.39, 2.71, 9.55], [-10.39, 4.57, 10.16], [-8.66, 1.33, 10.08], [-10.39, 6.44, 10.76], [-8.66, 1.89, 12.33], [-8.66, 3.76, 13.01], [-10.39, 0.53, 13.01], [-8.66, 5.63, 13.7], [-10.39, 1.14, 15.24], [-10.39, 3.01, 15.92], [-8.66, 6.24, 15.92], [-10.39, 4.88, 16.61], [-8.66, 0.39, 18.15], [-8.66, 2.26, 18.84], [-10.39, 5.49, 18.84], [-8.66, 4.12, 19.52], [-10.39, 6.1, 21.07], [-10.39, 1.5, 21.75], [-8.66, 4.74, 21.75], [-10.39, 3.37, 22.44], [-8.63, 5.18, 24.06], [-8.79, 0.57, 24.7], [-10.42, 3.97, 24.57], [-8.9, 2.44, 25.35], [-9.64, 4.47, 28.09], [-11.42, 6.44, 27.72], [-8.48, 2.42, 27.52], [-10.39, 1.96, 28.75], [-5.19, 3.6, 6.67], [-5.19, 5.49, 7.2], [-6.93, 2.37, 7.31], [-5.2, 0.92, 7.75], [-6.93, 2.71, 9.55], [-6.93, 4.57, 10.16], [-5.2, 1.33, 10.08], [-6.93, 6.44, 10.76], [-5.19, 1.89, 12.33], [-5.19, 3.76, 13.01], [-6.93, 0.53, 13.01], [-5.19, 5.63, 13.7], [-6.93, 1.14, 15.24], [-6.93, 3.01, 15.92], [-5.19, 6.24, 15.92], [-6.93, 4.88, 16.61], [-5.19, 0.39, 18.15], [-5.19, 2.26, 18.84], [-6.93, 5.49, 18.84], [-5.19, 4.12, 19.52], [-6.93, 6.1, 21.07], [-6.93, 1.5, 21.75], [-5.19, 4.74, 21.75], [-6.93, 3.37, 22.44], [-5.26, 5.2, 24.03], [-5.14, 0.62, 24.62], [-6.94, 3.78, 24.75], [-5.02, 2.48, 25.34], [-6.88, 3.78, 26.98], [-6.02, 5.57, 28.12], [-5.3, 2.37, 27.56], [-7.84, 0.52, 28.56], [-1.73, 3.6, 6.67], [-1.73, 5.49, 7.2], [-3.46, 2.37, 7.31], [-1.73, 0.92, 7.75], [-3.46, 2.71, 9.55], [-3.46, 4.57, 10.16], [-1.73, 1.33, 10.08], [-3.46, 6.44, 10.76], [-1.73, 1.89, 12.33], [-1.73, 3.76, 13.01], [-3.46, 0.53, 13.01], [-1.73, 5.63, 13.7], [-3.46, 1.14, 15.24], [-3.46, 3.01, 15.92], [-1.73, 6.24, 15.92], [-3.46, 4.88, 16.61], [-1.73, 0.39, 18.15], [-1.73, 2.26, 18.84], [-3.46, 5.49, 18.84], [-1.73, 4.12, 19.52], [-3.46, 6.1, 21.07], [-3.46, 1.5, 21.75], [-1.73, 4.74, 21.75], [-3.46, 3.37, 22.44], [-1.77, 5.42, 23.97], [-1.74, 0.9, 24.47], [-3.49, 3.99, 24.58], [-1.68, 2.82, 25.16], [-3.3, 3.72, 28.03], [-3.41, 0.02, 27.19], [-1.48, 2.77, 27.3], [-2.56, 1.41, 29.69], [-12.12, 3.6, 6.67], [-12.12, 5.49, 7.2], [-0.0, 2.37, 7.31], [-12.12, 0.92, 7.75], [-13.85, 2.71, 9.55], [-13.85, 4.57, 10.16], [-12.12, 1.33, 10.08], [-0.0, 6.44, 10.76], [-12.12, 1.89, 12.33], [-12.12, 3.76, 13.01], [0.0, 0.53, 13.01], [-12.12, 5.63, 13.7], [0.0, 1.14, 15.24], [0.0, 3.01, 15.92], [-12.12, 6.24, 15.92], [0.0, 4.88, 16.61], [-12.12, 0.39, 18.15], [-12.12, 2.26, 18.84], [0.0, 5.49, 18.84], [-12.12, 4.12, 19.52], [0.0, 6.1, 21.07], [0.0, 1.5, 21.75], [-12.12, 4.74, 21.75], [0.0, 3.37, 22.44], [-12.08, 5.49, 24.03], [-12.1, 0.89, 24.89], [-13.81, 4.15, 24.54], [-12.15, 2.87, 25.53], [-13.78, 4.36, 27.92], [-0.44, 0.04, 27.02], [-11.65, 3.43, 27.58], [-0.16, 2.17, 28.98], [-2.97, 6.19, 41.4], [-1.03, 2.33, 41.41], [-4.31, 4.26, 40.91], [-0.78, 6.45, 40.16], [-3.23, 2.07, 40.16], [-2.0, 4.26, 39.56], [-0.93, 2.11, 38.74], [-3.07, 6.42, 38.73], [-13.55, 4.26, 38.1], [-0.88, 6.4, 37.45], [-3.12, 2.12, 37.45], [-2.0, 4.26, 36.81], [-3.16, 6.44, 36.04], [-0.85, 2.09, 36.05], [-13.54, 4.25, 35.28], [-3.22, 2.09, 34.6], [-0.81, 6.41, 34.64], [-2.01, 4.24, 33.94], [-3.21, 6.42, 33.28], [-0.8, 2.08, 33.31], [-4.33, 4.31, 32.58], [-0.84, 6.35, 32.0], [-3.18, 2.13, 31.87], [-1.95, 4.24, 31.12], [-0.94, 1.72, 30.36], [-3.07, 6.4, 30.45], [-13.62, 4.12, 29.83], [-7.59, 6.19, 41.4], [-5.65, 2.33, 41.41], [-8.93, 4.26, 40.91], [-5.39, 6.45, 40.16], [-7.84, 2.07, 40.16], [-6.62, 4.26, 39.56], [-5.55, 2.11, 38.74], [-7.69, 6.42, 38.73], [-4.31, 4.26, 38.1], [-5.5, 6.4, 37.45], [-7.74, 2.12, 37.45], [-6.62, 4.26, 36.81], [-7.77, 6.44, 36.04], [-5.47, 2.09, 36.05], [-4.32, 4.27, 35.25], [-7.81, 2.11, 34.59], [-5.42, 6.45, 34.56], [-6.62, 4.29, 33.93], [-7.83, 6.45, 33.24], [-5.42, 2.16, 33.25], [-8.94, 4.31, 32.67], [-5.47, 6.5, 31.81], [-7.75, 2.18, 31.86], [-6.61, 4.34, 30.84], [-5.46, 2.21, 30.35], [-7.99, 0.27, 30.19], [-4.09, 4.23, 29.64], [-12.21, 6.19, 41.4], [-10.27, 2.33, 41.41], [-13.55, 4.26, 40.91], [-10.01, 6.45, 40.16], [-12.46, 2.07, 40.16], [-11.24, 4.26, 39.56], [-10.17, 2.11, 38.74], [-12.31, 6.42, 38.73], [-8.93, 4.26, 38.1], [-10.12, 6.4, 37.45], [-12.36, 2.12, 37.45], [-11.24, 4.26, 36.81], [-12.39, 6.44, 36.04], [-10.08, 2.09, 36.05], [-8.92, 4.27, 35.28], [-12.44, 2.08, 34.6], [-10.02, 6.43, 34.59], [-11.23, 4.24, 33.99], [-12.44, 6.36, 33.31], [-10.01, 2.12, 33.29], [-13.52, 4.18, 32.67], [-10.13, 6.45, 31.88], [-12.35, 2.03, 31.93], [-11.3, 4.25, 31.09], [-10.08, 2.17, 30.37], [-12.5, 6.31, 30.47], [-9.05, 4.46, 29.85]], "largest_force_eV_per_A": 0.075}, "notes_on_the_results": {"warnings": ["The Fermi level has reached r²SCAN's own conduction band, whose carriers hold it back, so the barriers are less sure. The edges are read just behind the relaxed atoms.", "A negative barrier's size isn't reliable, since the edges were corrected after the charge had settled, and the k-mesh misses the band's extremum. It means that there is little or no barrier, and that the other is about the gap.", "The joined cell has rearranged, moving an atom of O in HgCdO₂ by 1.7 Å, and another search could end elsewhere.", "The crystals have begun to react or mix, and the values include that. These atoms have lost at least half of their shortest bonds to their own crystal, and are bonded to the other: 2 O of HgCdO₂ (from Hg to Ta), 1 Hg of HgCdO₂ (from O to Ta) and 2 O of HgCdO₂ (from Hg to Si)."]}, "run_times": ["structure search with the learned potential PET-MAD and D3 (209 atoms): 465 s on 16 vCPUs (Intel Xeon).", "r²SCAN+rVV10 potentials and edges of a bulk crystal in our DFT code (4 atoms): 4 s on 16 vCPUs (AMD EPYC).", "HSE06 band edges of a bulk crystal in our DFT code (4 atoms): 6 s on 16 vCPUs (AMD EPYC).", "r²SCAN+rVV10 relaxation of a slab in our DFT code, 5 runs (81 to 209 atoms): 88 to 1,428 s each on 16 vCPUs (AMD EPYC).", "r²SCAN+rVV10 single point of a slab in our DFT code, 2 runs (209 atoms): 234 to 253 s each on 60 vCPUs (AMD EPYC, Intel Xeon).", "r²SCAN+rVV10 single point of a slab in our DFT code, 3 runs (81 to 128 atoms): 59 to 166 s each on 16 vCPUs (AMD EPYC, Intel Xeon)."]}